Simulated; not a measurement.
{"formula": "Na3CmV2O8", "space_group": "P2_1/c", "property": "Bader charges", "method": {"name": "r²SCAN, with Bader's analysis of the density", "program": "our DFT code", "known_error": "In our tests on over 100 crystals, our DFT code's and VASP's mean charges of an element differed by 0.01 e in the median, and by about 0.3 e at most, in perchlorates, where our DFT code's match a calculation with all the electrons."}, "notes": ["Sites are numbered by element in the order of the structure's list, and are given only where an element's atoms differ by 0.05 e or more.", "A Bader charge is not an oxidation state: in a salt it's usually smaller, and in an alloy it also counts how the atoms share the space.", "Our own script averages the atoms' charges, and gives any maximum of the density on a bond between two like atoms of a non-metal or metalloid to those atoms.", "The values leave out spin–orbit coupling.", "The remaining notes are on the crystal's structure and ground state.", "Nearly all the compounds of Cm from which the hull is built are copies of like elements' compounds, so a missing competing phase is likelier than usual.", "In a wide-gap oxide of Ti, V, Nb, Ta, Mo or W, the gap in r²SCAN is typically 0 to 15% below the measured edge of absorption, by our tests.", "With spin–orbit coupling a gap in r²SCAN is usually too narrow, so it needn't be nearer the real one than the gap without.", "r²SCAN can choose the wrong magnetic order, or give one to a crystal that really has none."], "caution": "The crystal's structure or ground state is in some doubt; see the notes after the results.", "values": {"mean_charges_e": {"Na": 0.89, "Cm": 2.2, "V": 2.24, "O": -1.17}, "charges_of_unlike_sites_e": {"O1": -1.17, "O2": -1.22, "O3": -1.1, "O4": -1.19}, "mean_basin_volumes_Å3": {"Na": 8.8, "Cm": 17.5, "V": 7.5, "O": 17.2}}, "structure": {"cell": {"a": 5.486, "b": 9.955, "c": 8.893, "beta": 125.97}, "sites": [["Na", "2a", 0, 0, 0], ["Na", "4e", 0.3059, 0.1399, 0.8015], ["Cm", "2d", 0.5, 0, 0.5], ["V", "4e", 0.2071, 0.6821, 0.2186], ["O", "4e", 0.1265, 0.1307, 0.4809], ["O", "4e", 0.1851, 0.6468, 0.7492], ["O", "4e", 0.255, 0.5971, 0.3961], ["O", "4e", 0.5043, 0.6442, 0.2075]], "relaxed_in": "r²SCAN", "starting_structure": "a guess, made by putting other elements into another crystal's structure, with its cell estimated from like compounds, by learned potentials and a fit to DFT's volumes"}, "ground_state": {"method": "r²SCAN", "program": "our DFT code", "energy_above_hull_meV_per_atom": 13, "magnetic_order": "antiferromagnetic"}, "notes_on_the_results": {"notes": ["The remaining notes are on the crystal's structure and ground state.", "The crystal lies 13 meV per atom above another structure of this formula, one built by analogy with a form of Na₃NdV₂O₈, in space group C2/c.", "The ground state's band edges weren't searched for again with spin–orbit coupling, so its gap with that may be too wide."]}, "run_times": {"this_property": ["Our DFT code, r²SCAN single point with Bader charges (56 atoms, 48 k-points, spin-polarised): 2.3 min on 16 vCPUs (Intel Xeon)."]}}